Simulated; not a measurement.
{"formula": "Fr2RuCl6", "space_group": "Fm-3m", "property": "magnetic ordering temperature, exchange couplings and magnons", "method": {"name": "r²SCAN+rVV10 fit to collinear orders' energies, with a classical Monte Carlo", "program": "The DFT code and UppASD 6.0.2", "known_error": "On insulators in our tests, it came within a quarter of the measured ordering temperature for 8 of 17, and was mostly too high."}, "notes": ["These values belong to the calculated collinear order, which may well not be the real one, and another order would have others.", "The couplings are from the energies of collinear orders, with the relaxed crystal held. 8 runs were made, in cells of up to 36 atoms. The k-meshes have 16 to 36 points.", "The Curie–Weiss temperature is much rougher than an ordering temperature, and can have the wrong sign where couplings compete.", "With the same couplings, quantum spins S would have mean-field and Curie–Weiss temperatures (S + 1)/S times as large as these classical ones.", "The values leave out spin–orbit coupling.", "The remaining notes are on the crystal's structure and ground state.", "Nearly all the compounds of Fr from which the hull is built are copies of like elements' compounds, so a missing competing phase is likelier than usual.", "Without a U, the gap in r²SCAN+rVV10 of a compound with moments on an open d shell can be several times too narrow.", "r²SCAN+rVV10 can choose the wrong magnetic order, or give one to a crystal that really has none."], "caution": "Some of these results are doubtful; see the notes after them.", "structure": {"cell": {"a": 10.28}, "sites": [["Fr", "8c", 0.25, 0.25, 0.25], ["Ru", "4a", 0, 0, 0], ["Cl", "24e", 0.228, 0, 0]], "relaxed_in": "r²SCAN+rVV10", "starting_structure": "a guess, made by putting other elements into another crystal's structure, with its cell estimated from like compounds, by learned potentials and a fit to DFT's volumes"}, "values": {"curie_temperature_K": null}, "ground_state": {"method": "r²SCAN+rVV10", "program": "dft", "energy_above_hull_meV_per_atom": 0, "magnetic_order": "ferromagnetic", "kind_of_order_is_decided_in_this_method": false}, "notes_on_the_results": {"notes": ["The fit is too poor for any of the figures below to be given as a value. Such a misfit comes from couplings of more than two spins, from orbitals that are filled differently in different orders, or from longer couplings than could be fitted.", "They are fitted to E = −Σ J e·e over pairs of unit vectors, so a positive J favours parallel spins. There is 1 coupling, out to 7.3 Å, which takes in those of longer bonds. The fit misses the energies by 34 meV per spin, where those energies span 98 meV per spin. The spins are Ru 2.0 μB, by the orders' net moments.", "The chief couplings in meV, each with the first atom's number of such neighbours: Ru–Ru −8.5 (12 at 7.27 Å).", "All of one atom's couplings add up to: Ru −102 meV.", "Cooled in UppASD, the model ends in a spiral or canted state, 68 meV per spin below this order. In that state the Ru–Ru pairs at 7.27 Å that are parallel in this order have a mean cosine of −0.33.", "In a classical Monte Carlo (UppASD) the cooled state orders at 45 K, against 131 K in mean field. That state isn't the collinear order that was calculated. In one direction its order has next to no stiffness, since its layers or chains are hardly coupled or since couplings cancel, and a lone layer or chain of such spins never quite orders. So the Monte Carlo's figure is only an estimate: the temperature at which the order spreads across the finite sample that was simulated, or across one of its layers. Whether and where the real crystal orders would depend on its anisotropy and on quantum fluctuations, which are left out. The Curie–Weiss temperature is −393 K for these classical spins.", "The remaining notes are on the crystal's structure and ground state.", "The ground state leaves out spin–orbit coupling, which is strong on Ru, and can change or remove the moments, and with them the order and any gap."]}, "run_times": {"this_property": ["r²SCAN+rVV10 single point, 4 runs (18 atoms, spin-polarised): from 36 s to 2.4 min (both of those: 36 k-points) on 4 vCPUs, summing to 5.1 min.", "r²SCAN+rVV10 single point, 4 runs (36 atoms, 16 k-points, spin-polarised): 58 s to 14 min each on 16 vCPUs (Intel Xeon), summing to 21 min.", "UppASD, classical Heisenberg Monte Carlo temperature scan with the model's ground state (1 spin and 6 couplings per cell, supercells of some thousands of spins): 29 s on 16 vCPUs (Intel Xeon).", "Together these used 6.0 vCPU-hours."]}}